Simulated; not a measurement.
{"series": "Adsorption of ammonia and the primary amines, RNH2, on Ru(0001), with a full layer of H in fcc hollows", "what_changes": "the group R", "about": "These values are gathered from the members' own records, and the series may have further members that aren't given here. A pair of members is compared in the methods that have both. The methods disagree on it if two put it in opposite orders, each by more than any stated margin, and it's otherwise too close to tell if one is within that margin. Signs are counted likewise. A percentage is null where the mean size is within the margin. Agreement between methods doesn't show that they're right.", "quantities": [{"quantity": "adsorption energy, in eV", "methods_and_checks": ["Plane-wave PAW DFT, with one adsorbate in a periodic slab's cell. A learned potential proposed the poses, r²SCAN+rVV10 relaxed the best, and the other functionals took its lowest structure, which they relaxed again on metals and left as it was elsewhere, so another form may be lower in them. Each value is for the lowest structure found in which the adsorbate stays whole, counted from the clean slab and the free adsorbate, and is negative for binding. A member that reacted in every start, or in effect in its lowest structure, is missing. Reactions weren't searched for and no barrier was calculated, so a member with no remark on a lower product may be only metastable too. Members can also differ in their cell, as each one's coverage shows, and unlike surfaces in their slab's thickness and in how fully they're ended."], "members": [{"member": "NH3", "note": "1.0 per nm²; N bonded to the surface's Ru at 2.35 Å; its class is unchecked against measurements", "r²SCAN+rVV10": -0.4, "rev-vdW-DF2": -0.33, "vdW-DF2": -0.21, "RPBE": -0.02}, {"member": "MeNH2", "note": "1.0 per nm²; N bonded to the surface's Ru at 2.39 Å; its class is unchecked against measurements", "r²SCAN+rVV10": -0.61, "rev-vdW-DF2": -0.53, "vdW-DF2": -0.38, "RPBE": -0.01}, {"member": "EtNH2", "note": "1.0 per nm²; N bonded to the surface's Ru at 2.38 Å; its class is unchecked against measurements", "r²SCAN+rVV10": -0.65, "rev-vdW-DF2": -0.56, "vdW-DF2": -0.4}, {"member": "BuNH2", "note": "1.0 per nm²; N bonded to the surface's Ru at 2.41 Å; its class is unchecked against measurements", "r²SCAN+rVV10": -0.77, "rev-vdW-DF2": -0.66, "vdW-DF2": -0.5}, {"member": "tBuNH2", "note": "1.0 per nm²; N partly bonded to the surface's Ru at 2.60 Å; its class is unchecked against measurements", "r²SCAN+rVV10": -0.59, "rev-vdW-DF2": -0.5, "vdW-DF2": -0.42}, {"member": "aniline", "note": "1.0 per nm²; no bond to the surface; its class is unchecked against measurements", "r²SCAN+rVV10": -0.82, "rev-vdW-DF2": -0.69, "vdW-DF2": -0.6}], "agreement": {"margin": 0.05, "all methods": {"on_each_member's_sign": {"agree": 4, "disagree": 0, "too_close_to_tell": 2}, "on_each_pair's_order": {"agree": 10, "disagree": 0, "too_close_to_tell": 5}}, "rev-vdW-DF2 against r²SCAN+rVV10": {"on_each_member's_sign": {"agree": 6, "disagree": 0}, "on_each_pair's_order": {"agree": 12, "disagree": 0, "too_close_to_tell": 3}, "mean_difference": 0.095, "mean_absolute_difference_as_percent_of_the_mean_size": 14.8, "mean_absolute_difference_in_changes_between_members_as_percent_of_their_mean_size": 14.6}, "vdW-DF2 against r²SCAN+rVV10": {"on_each_member's_sign": {"agree": 6, "disagree": 0}, "on_each_pair's_order": {"agree": 11, "disagree": 0, "too_close_to_tell": 4}, "mean_difference": 0.222, "mean_absolute_difference_as_percent_of_the_mean_size": 34.6, "mean_absolute_difference_in_changes_between_members_as_percent_of_their_mean_size": 25.7}, "RPBE against r²SCAN+rVV10": {"on_each_member's_sign": {"agree": 0, "disagree": 0, "too_close_to_tell": 2}, "on_each_pair's_order": {"agree": 0, "disagree": 0, "too_close_to_tell": 1}, "mean_difference": 0.49, "mean_absolute_difference_as_percent_of_the_mean_size": 97.0, "mean_absolute_difference_in_changes_between_members_as_percent_of_their_mean_size": 104.8}}}]}